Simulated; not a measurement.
{"reaction": "Rh(Me-amd)(CO) + SiH2Cl2 → Rh(Me-amd)(SiH2Cl)Cl(CO)", "what": "Oxidative addition in the gas: the metal inserts into the Si–Cl bond of SiH2Cl2.", "abbreviations": {"Me-amd": "N,N'-dimethylacetamidinate, C4H9N2"}, "about": "One reaction of two uncharged molecules in the gas. The first is a precursor for atomic layer or chemical vapour deposition, a fragment of one or the product of its earlier exchanges, and the other a co-reactant, etchant, by-product or radical that it may meet. Such reactions run where doses overlap, and are only analogues of those on a surface. The reaction was listed by rule, so the same pair may react faster in another way, and its molecules may never have been made. Each is taken as a monomer, though some, such as BH3 and many of Al's, dimerise. Formulas show which atoms are joined, and no multiple bonds.", "method": {"program": "PySCF 2.15.1, in Gaussian basis sets with density fitting. Elements beyond Kr have scalar-relativistic core potentials, and lighter ones no relativity.", "search": "The learned potential OrbMol-v2 searched each molecule's shapes, conformers and spins. It sought the path from random guesses with the bonds half made, and by drawing the free molecules together, and followed each saddle down on both sides. Isomers of one complex are taken to interconvert freely.", "structures": "The lowest few forms of each molecule and the lowest path's saddles were relaxed in ωB97X-D3(BJ), in def2-TZVP with def2-SVP on C and H. So were that path's intermediates, and the reactants' complex and the deepest one where the potential binds them by over 34 kJ/mol, in one whole spin. That functional also gave the harmonic vibrations (by finite differences), the dipoles, the Mayer bond orders and the Hirshfeld charges, whose free atoms are spherical, spin-restricted Hartree–Fock ones.", "energies": "Single points on those structures in def2-TZVPD, with no counterpoise correction. ωB97M-V is the main method, and each molecule has the spin that is lowest in it. Open shells are unrestricted, and so is a singlet saddle, pair's complex or molecule with a partly filled d shell, where ωB97X-D3(BJ) finds that lower. Those states were tested for stability only in that functional, from which the others start. The d⁰ molecules of Cr, Ru and Os were tested too, unless a doubt says otherwise, but are taken as open shells only where all four functionals prefer that by 8 kJ/mol or more, since exact exchange favours it. Other singlet molecules are restricted and untested. r²SCAN has no exact exchange, and usually puts barriers too low. Spin–orbit coupling is left out, but for the levels of free O, OH and halogen atoms, which are from separate first-order PBE0 runs in our DFT code.", "thermal_terms": "Ideal gases at 1 bar, of rigid rotors with unscaled harmonic vibrations, each in one conformer. The entropy of modes under about 100 cm⁻¹ is damped by Grimme's formula. All the methods share these terms.", "rates": "Transition-state theory from the free reactants over each saddle, with Eckart's tunnelling. That is in series with their meeting, as hard spheres 5 Å across, and with the products' parting, by detailed balance with such a meeting (or for a single product, with its falling apart at kT/h). They're forward rates, in the limit of high pressure, with any complex in a steady state. An error of 10 kJ/mol changes one eightfold at 300 °C. The shared entropies' error can be tenfold too, and isn't in the spread."}, "known_errors": ["Against measurements on small molecules, ωB97M-V missed three of our five marks. Its reaction enthalpies are off by 7 kJ/mol on average (8%) in 27 cases with no transition metal, which passed, and by 20 (24%) in 14 with one, which missed. Its 16 rates of abstraction are off threefold on average, which passed. Its 12 other rates are off twentyfold, and their changes between like cases by 106%, which missed. The worst are its only two of transition metals: Ti(NMe2)4 with NH3 is ten million times too slow, for no known reason, and Fe(CO)4 with H2, which changes spin, 20,000 times too fast. Its 20 activation energies are off by 7 kJ/mol (42%), which missed. In that order CCSD(T), which lacks that Ti case, is off by 6%, 16%, elevenfold, eightfold and 21%. Four more cases have no calculated rate. Nearly all the rates are of silanes and germanes, and none is of Mo, W, Ru, Rh or Ir, nor of an exchange between centres, a silylation, an addition to an oxo or a transfer of O.", "In 47 random cases with a rate, most of them small, a separate search from other random starts gave one over ten times higher in 1 (2%), by 300,000 times, and over ten times lower in 2.", "DFT refines only the potential's lowest saddle for a stage, unless that fails. "], "molecules": {"Rh(Me-amd)(CO)": {"spin": "singlet", "charges_e": ["Rh +0.21"], "dipole_D": 3.71, "symmetry_number": 1}, "SiH2Cl2": {"spin": "singlet", "reacting_bonds": ["Si–Cl 2.04 Å, order 1.18"], "charges_e": ["Si +0.35"], "dipole_D": 1.23, "symmetry_number": 2}, "Rh(Me-amd)(SiH2Cl)Cl(CO)": {"spin": "singlet", "reacting_bonds": ["Rh–Si 2.26 Å, order 0.95", "Rh–Cl 2.33 Å, order 0.78"], "charges_e": ["Rh +0.33"], "dipole_D": 4.67, "symmetry_number": 1}}, "the_parted_bond_in_the_product": "Si–Cl 2.65 Å, order 0.27", "reaction_enthalpy_at_298_K_kJ_mol": {"ωB97M-V": -135.4, "PW6B95-D3(BJ)": -135.9, "PBE0-D3(BJ)": -142.5, "r²SCAN-D4": -154.1, "range": "18.7 kJ/mol, 13% of their mean size", "signs": "agree"}, "of_which_zero_point_kJ_mol": 4.8, "reaction_entropy_at_298_K_J_mol_K": -182.7, "ωB97M-V_reaction_free_energy_at_1_bar_kJ_mol": {"100 °C": -66.5, "200 °C": -47.5, "300 °C": -28.6, "400 °C": -9.8}, "paths": [{"whole_spin": "singlet", "tries": 88, "path": "The lowest found. A lower one may exist.", "stages": [{"no_barrier": "On the potential the free reactants can fall together into the product with no barrier. ωB97X-D3(BJ) single points at 24 places on that approach, from +4 to -167 kJ/mol over those molecules in their lowest spins, show none over 4 kJ/mol, though one between two of them wouldn't show, and that functional and basis tend to bind more than ωB97M-V does."}]}], "rates": {"no_saddle": "The methods enter only by the reaction's free energy, so their agreement says nothing of the rate's error.", "°C": [100, 200, 300, 400], "log10_rate_constant_cm3_per_molecule_and_s": {"hard spheres": [-9.6, -9.5, -9.5, -9.4]}, "ωB97M-V_log10_chance_per_collision": [0.0, 0.0, 0.0, 0.0], "ωB97M-V_limited_at_300_°C_by": "the reactants' meeting, so this is only a ceiling, and the need to line up can make the real rate far lower"}, "doubts": ["A single product has to lose its energy in collisions, so at a reactor's low pressure the rate can be far lower, or the product may fall apart in another way."], "run_times": ["search over shapes, conformers and spins, with the learned potential OrbMol-v2, 3 runs (5 to 23 atoms): 13 to 226 s each on 4 vCPUs (AMD EPYC, Intel Xeon).", "ωB97X-D3(BJ) relaxations and vibrations, and single points in four functionals, in PySCF (18 atoms): 2,462 s on 8 vCPUs (AMD EPYC).", "ωB97X-D3(BJ) relaxations and vibrations, and single points in four functionals, in PySCF (5 atoms): 66 s on 4 vCPUs (AMD EPYC).", "ωB97X-D3(BJ) relaxations and vibrations, and single points in four functionals, in PySCF (23 atoms): 6,848 s on 16 vCPUs (AMD EPYC).", "search for a reaction's path, with the learned potential OrbMol-v2 (23 atoms): 891 s on 16 vCPUs (AMD EPYC).", "ωB97X-D3(BJ) single points along a path, in PySCF (23 atoms): 1,882 s on 16 vCPUs (AMD EPYC).", "ωB97X-D3(BJ) relaxation of a complex, its vibrations, and single points in four functionals, in PySCF (23 atoms): 3,958 s on 16 vCPUs (AMD EPYC)."]}